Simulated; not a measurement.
{"material": "amorphous As₂₇S₃₉.₄Se₃₃.₆", "family": "chalcogenide glasses", "design": {"Ge": 0, "As": 27, "Sb": 0, "Si": 0, "Ga": 0, "chalcogens": {"S": 54, "Se": 46}}, "nominal_atomic_percent": {"As": 27, "S": 39.42, "Se": 33.58}, "method": "One small cell of this glass, which a learned potential quenched from the melt. r²SCAN-D3 in the DFT code relaxed the atoms without spin, in a cell whose volume the potential had set, and HSE06 was run on the result. A gap lies between a cell's highest filled and lowest empty levels at Γ. The gap without tail states leaves about four orbitals per hundred atoms out of each band. The formation energy is from the elements' crystals, with no correction. The quench is many orders of magnitude faster than any real melt's, and the glass has no hydrogen or pores, so a deposited film may be denser or lighter. This composition may crystallise or unmix when it is really melted. In tests r²SCAN-D3 lowered the potential's resting cells by 20 to 75 meV/atom, so the potential's structures are approximate.", "check_against_measurements": "None of these values has been checked against measurements.", "atoms_in_the_cell": {"As": 22, "S": 32, "Se": 27}, "shows_crystalline_order": false, "formation_energy_ev_per_atom": 0.016, "r2scan_gap_ev": 0.708, "r2scan_gap_without_tail_states_ev": 1.83, "hse06_gap_ev": 1.193, "hse06_gap_without_tail_states_ev": 2.439, "relaxation": {"converged": true, "steps": 21, "energy_change_ev": -3.342, "largest_force_left_ev_per_angstrom": 0.048}, "structure_from_the_learned_potential": {"cubic_cell_side_angstrom": 13.283, "positions_angstrom": {"As": [[11.054, 8.728, 4.996], [8.378, 4.049, 12.323], [8.494, 10.699, 0.899], [5.614, 7.379, 0.036], [5.697, 11.859, 5.524], [7.581, 9.248, 11.442], [0.311, 8.687, 8.648], [2.164, 4.104, 4.555], [1.689, 0.697, 5.321], [12.355, 10.483, 11.286], [8.275, 5.505, 5.059], [2.806, 0.581, 12.23], [12.557, 11.864, 5.871], [5.861, 2.048, 8.187], [9.832, 5.924, 7.664], [11.874, 5.965, 2.447], [4.544, 10.281, 0.889], [9.733, 2.24, 1.436], [8.942, 11.16, 6.703], [0.915, 6.953, 11.659], [2.897, 1.443, 2.187], [5.39, 3.807, 5.472]], "S": [[4.29, 1.017, 9.469], [7.598, 3.475, 5.852], [1.107, 12.603, 7.04], [6.925, 10.177, 6.378], [11.621, 6.125, 0.157], [10.924, 2.228, 11.091], [4.018, 5.87, 0.85], [10.098, 12.185, 0.125], [6.987, 11.276, 12.627], [6.192, 6.024, 10.417], [11.131, 3.736, 9.741], [7.985, 2.058, 0.04], [10.454, 5.206, 5.585], [6.791, 0.654, 3.014], [11.632, 11.649, 1.353], [7.208, 0.185, 8.385], [6.535, 11.924, 3.344], [7.848, 6.721, 6.932], [8.033, 5.325, 0.943], [8.059, 6.764, 10.445], [11.708, 10.057, 8.365], [1.092, 9.828, 10.465], [5.922, 8.74, 1.847], [0.707, 6.825, 2.619], [9.13, 4.319, 2.333], [4.577, 5.606, 2.781], [4.068, 6.952, 7.208], [8.761, 10.479, 9.926], [0.008, 5.139, 12.756], [4.835, 1.72, 6.178], [2.868, 11.269, 3.643], [1.552, 2.249, 11.304]], "Se": [[3.402, 7.78, 9.181], [1.343, 3.293, 2.431], [4.254, 2.008, 0.247], [6.109, 4.077, 11.523], [0.856, 2.837, 6.117], [2.911, 2.758, 9.625], [8.97, 0.975, 3.386], [12.88, 10.128, 0.356], [12.594, 6.882, 9.856], [13.066, 0.005, 3.992], [0.005, 9.687, 4.985], [11.196, 0.371, 9.898], [9.32, 8.754, 13.014], [2.545, 9.677, 2.142], [4.034, 8.885, 12.282], [3.983, 10.205, 5.211], [4.461, 4.836, 7.73], [5.528, 3.593, 2.923], [1.011, 6.287, 4.735], [1.42, 0.085, 0.853], [10.041, 8.821, 9.173], [9.268, 3.7, 8.529], [9.846, 10.773, 4.506], [10.668, 8.036, 2.726], [8.419, 0.262, 6.524], [13.021, 12.777, 11.102], [2.677, 5.865, 10.404]]}}, "structure_relaxed_by_dft": {"cubic_cell_side_angstrom": 13.283, "positions_angstrom": {"As": [[11.003, 8.746, 4.744], [8.552, 3.762, 12.596], [8.509, 10.758, 0.53], [5.254, 7.487, 0.314], [5.511, 11.793, 5.626], [7.63, 9.255, 11.082], [0.715, 8.636, 8.391], [1.991, 4.373, 5.183], [0.844, 1.19, 5.324], [12.523, 10.634, 10.943], [8.546, 5.297, 4.704], [2.45, 1.087, 12.42], [11.83, 12.144, 5.499], [5.917, 1.642, 8.145], [10.464, 5.59, 7.203], [12.264, 6.124, 2.516], [4.68, 10.643, 1.066], [9.706, 1.593, 1.467], [8.464, 10.293, 6.636], [0.957, 6.809, 11.477], [2.72, 1.948, 2.329], [5.517, 3.837, 5.537]], "S": [[4.196, 0.93, 9.372], [7.719, 3.366, 5.634], [0.293, 12.844, 6.791], [6.275, 9.808, 6.354], [12.116, 6.467, 0.266], [10.536, 1.803, 10.777], [3.571, 6.333, 1.462], [10.144, 12.041, 12.858], [7.118, 11.237, 12.085], [6.831, 5.931, 10.552], [11.018, 3.617, 10.024], [7.865, 1.771, 0.234], [10.658, 4.654, 5.131], [6.547, 0.401, 3.041], [11.737, 11.805, 0.823], [6.88, 12.865, 8.466], [6.177, 11.707, 3.409], [8.6, 6.685, 6.539], [8.279, 4.885, 1.256], [8.734, 6.303, 10.656], [11.895, 9.439, 7.854], [1.233, 9.738, 10.292], [5.904, 8.921, 1.941], [0.806, 7.321, 3.284], [9.923, 3.914, 1.987], [4.401, 5.888, 3.218], [4.437, 6.471, 7.779], [9.25, 10.245, 9.789], [0.036, 5.056, 12.581], [4.8, 1.784, 6.121], [2.566, 11.987, 3.73], [1.509, 2.484, 10.816]], "Se": [[3.938, 7.647, 9.581], [1.125, 3.643, 3.05], [3.878, 2.637, 0.312], [6.36, 3.967, 11.639], [0.459, 3.181, 6.653], [3.435, 3.033, 9.955], [8.742, 0.618, 3.455], [12.878, 10.083, 13.278], [0.127, 6.43, 9.248], [12.145, 0.747, 3.979], [12.867, 10.273, 4.352], [11.554, 0.349, 9.434], [8.968, 8.528, 12.933], [2.514, 10.492, 2.101], [3.738, 9.105, 12.685], [3.25, 10.905, 5.512], [5.815, 4.912, 8.495], [5.239, 3.742, 3.101], [0.773, 6.521, 5.317], [0.927, 0.994, 0.972], [10.415, 8.425, 9.164], [9.457, 3.703, 8.363], [9.21, 10.3, 4.331], [10.49, 7.783, 2.592], [8.417, 12.759, 6.852], [0.08, 12.879, 10.696], [3.276, 6.009, 11.16]]}}, "run_times": ["a learned potential's quench at 0.5 K/ps in LAMMPS, 4 melts to a run, 4 runs (399 to 401 atoms): 7,121 to 7,995 s each on 4 vCPUs (AMD EPYC).", "a learned potential's quench of 6 small cells in LAMMPS (81 atoms): 331 s on 4 vCPUs (AMD EPYC).", "r²SCAN-D3 relaxation, 6 runs (81 to 82 atoms): 216 to 440 s each on 16 vCPUs (AMD EPYC, Intel Xeon).", "r²SCAN-D3 single point, 6 runs (81 to 82 atoms): 10 to 18 s each on 16 vCPUs (AMD EPYC).", "HSE06 single point, 6 runs (81 to 82 atoms): 22 to 48 s each on 16 vCPUs (AMD EPYC, Intel Xeon)."]}